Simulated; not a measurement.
{"series": "The ideal strength of rock-salt crystals in shear on (1 1 1) along [1 1 -2]", "what_changes": "the crystal", "about": "These values are gathered from the members' own records, and the series may have further members that aren't given here. A pair of members is compared in the methods that have both. The methods disagree on it if two put it in opposite orders, each by more than any stated margin, and it's otherwise too close to tell if one is within that margin. Signs are counted likewise. A percentage is null where the mean size is within the margin. Agreement between methods doesn't show that they're right.", "quantities": [{"quantity": "the peak stress, in GPa", "methods_and_checks": [{"for": ["rock-salt LiF", "rock-salt NaCl", "rock-salt MgO", "rock-salt CaO", "rock-salt ScN"], "about": "The ideal strength is the first peak of the true stress against the engineering strain, along a path that keeps the cell's periodicity and the symmetry that the load leaves. It is an upper bound for a crystal with no defects, and real ones usually fail far below it. Each functional followed its own path in VASP 6.6.1 (a patched build), but any value of HSE06's is an estimate from a single point. On the cases calculated so far, the main method missed its check against published measurements, most of them taken from abstracts or at second hand: a crystal's lowest limit in shear differed from the stress at an indenter's first pop-in by 38% (1.9 GPa) at the median of 22 crystals, and was the higher in 12, and the order was right in 83% of the pairs whose measurements differ by over 30%."}, {"for": ["rock-salt TiN", "rock-salt VC", "rock-salt VN", "rock-salt ZrC", "rock-salt ZrN", "rock-salt NbC", "rock-salt NbN", "rock-salt HfC", "rock-salt HfN", "rock-salt TaC", "rock-salt TaN"], "about": "The ideal strength is the first peak of the true stress against the engineering strain, along a path that keeps the cell's periodicity and the symmetry that the load leaves. It is an upper bound for a crystal with no defects, and real ones usually fail far below it. Each functional followed its own path in VASP 6.6.1 (a patched build). On the cases calculated so far, the main method missed its check against published measurements, most of them taken from abstracts or at second hand: a crystal's lowest limit in shear differed from the stress at an indenter's first pop-in by 38% (1.9 GPa) at the median of 22 crystals, and was the higher in 12, and the order was right in 83% of the pairs whose measurements differ by over 30%."}], "members": [{"member": "rock-salt LiF", "note": "In r²SCAN the path becomes unstable at about 17.9% strain and 8.9 GPa, which is 71% of its highest stress, by a soft phonon at Γ. Beyond that the crystal would leave this path. It may fail there, or turn into a less symmetric form that carries more, which wasn't followed.", "r2SCAN": 12.6, "PBEsol": 10.8, "RPBE": 6.62, "HSE06": 10.5}, {"member": "rock-salt NaCl", "note": "In r²SCAN the path becomes unstable at about 25.4% strain and 4.35 GPa, which is 83% of its highest stress, by a soft phonon at Γ. Beyond that the crystal would leave this path. It may fail there, or turn into a less symmetric form that carries more, which wasn't followed.", "r2SCAN": 5.21, "PBEsol": 4.68, "RPBE": 2.96, "HSE06": 4.4}, {"member": "rock-salt MgO", "note": "In r²SCAN the path becomes unstable at about 20.5% strain and 23.1 GPa, which is 77% of its highest stress, by a soft phonon at Γ. Beyond that the crystal would leave this path. It may fail there, or turn into a less symmetric form that carries more, which wasn't followed.", "r2SCAN": 30.1, "PBEsol": 28.0, "RPBE": 22.5, "HSE06": 29.1}, {"member": "rock-salt CaO", "note": "In r²SCAN the path becomes unstable at about 19.2% strain and 15.2 GPa, which is 68% of its highest stress, by a soft phonon at Γ. Beyond that the crystal would leave this path. It may fail there, or turn into a less symmetric form that carries more, which wasn't followed.", "r2SCAN": 22.3, "PBEsol": 21.6, "RPBE": 16.1, "HSE06": 21.2}, {"member": "rock-salt ScN", "note": "In r²SCAN the path becomes unstable at about 9.2% strain and 15.0 GPa, which is 35% of its highest stress, by a soft phonon at q = (1, 0, 0). Beyond that the crystal would leave this path. It may fail there, or turn into a less symmetric form that carries more, which wasn't followed.", "r2SCAN": 42.7, "PBEsol": 43.3, "RPBE": 35.4, "HSE06": 42.4}, {"member": "rock-salt TiN", "note": "In r²SCAN the path becomes unstable at about 16.3% strain and 32.3 GPa, which is 64% of its highest stress, by a soft phonon at q = (0.5, -0.5, 0). Beyond that the crystal would leave this path. It may fail there, or turn into a less symmetric form that carries more, which wasn't followed.", "r2SCAN": 50.4, "PBEsol": 53.4, "RPBE": 43.2}, {"member": "rock-salt VC", "note": "In r²SCAN the path becomes unstable at about 14.2% strain and 32.5 GPa, which is 50% of its highest stress, by a soft phonon at q = (0.5, -0.5, 0). Beyond that the crystal would leave this path. It may fail there, or turn into a less symmetric form that carries more, which wasn't followed.", "r2SCAN": 64.7, "PBEsol": 68.0, "RPBE": 58.0}, {"member": "rock-salt VN", "note": "In r²SCAN this structure is unstable, or nearly so, even with no load: its lowest phonon is 8.68i THz at q = (1, 0, 0), and its stiffness's least eigenvalue 149 GPa. So the values are those of a crystal that may distort only as far as its cell and symmetry allow. The peak is far out, so a distortion that the path forbids may well set in much earlier.", "r2SCAN": 51.5, "PBEsol": 53.1, "RPBE": 42.4}, {"member": "rock-salt ZrC", "note": "In r²SCAN the path becomes unstable at about 16.5% strain and 28.5 GPa, which is 57% of its highest stress, by a soft phonon at q = (1, 0, 0). Beyond that the crystal would leave this path. It may fail there, or turn into a less symmetric form that carries more, which wasn't followed.", "r2SCAN": 49.9, "PBEsol": 50.9, "RPBE": 44.7}, {"member": "rock-salt ZrN", "note": "In r²SCAN the path becomes unstable at about 26.3% strain and 36.2 GPa, which is 88% of its highest stress, by a soft phonon at q = (0.5, -0.5, 0). Beyond that the crystal would leave this path. It may fail there, or turn into a less symmetric form that carries more, which wasn't followed.", "r2SCAN": 40.9, "PBEsol": 44.2, "RPBE": 35.9}, {"member": "rock-salt NbC", "note": "In r²SCAN the path becomes unstable at about 13.9% strain and 30.2 GPa, which is 55% of its highest stress, by a soft phonon at q = (0.5, -0.5, 0). Beyond that the crystal would leave this path. It may fail there, or turn into a less symmetric form that carries more, which wasn't followed.", "r2SCAN": 55.3, "PBEsol": 58.4, "RPBE": 50.5}, {"member": "rock-salt NbN", "note": "In r²SCAN this structure is unstable, or nearly so, even with no load: its lowest phonon is 10.63i THz at q = (1, 0, 0), and its stiffness's least eigenvalue 65 GPa. So the values are those of a crystal that may distort only as far as its cell and symmetry allow.", "r2SCAN": 10.7, "PBEsol": 12.7, "RPBE": 10.7}, {"member": "rock-salt HfC", "note": "In r²SCAN the path becomes unstable at about 17.5% strain and 34.7 GPa, which is 61% of its highest stress, by a soft phonon at q = (1, 0, 0). Beyond that the crystal would leave this path. It may fail there, or turn into a less symmetric form that carries more, which wasn't followed.", "r2SCAN": 56.6, "PBEsol": 56.4, "RPBE": 49.5}, {"member": "rock-salt HfN", "note": "In r²SCAN the path becomes unstable at about 24.6% strain and 37.3 GPa, which is 87% of its highest stress, by a soft phonon at q = (0.5, -0.5, 0). Beyond that the crystal would leave this path. It may fail there, or turn into a less symmetric form that carries more, which wasn't followed.", "r2SCAN": 42.7, "PBEsol": 45.3, "RPBE": 36.3}, {"member": "rock-salt TaC", "note": "In r²SCAN the path becomes unstable at about 10.6% strain and 26.0 GPa, which is 44% of its highest stress, by a soft phonon at q = (0.5, -0.5, 0). Beyond that the crystal would leave this path. It may fail there, or turn into a less symmetric form that carries more, which wasn't followed.", "r2SCAN": 59.3, "PBEsol": 61.0, "RPBE": 53.2}, {"member": "rock-salt TaN", "note": "In r²SCAN this structure is unstable, or nearly so, even with no load: its lowest phonon is 9.84i THz at q = (1, 0, 0), and its stiffness's least eigenvalue 45 GPa. So the values are those of a crystal that may distort only as far as its cell and symmetry allow.", "r2SCAN": 8.1, "PBEsol": 10.7, "RPBE": 8.51}], "agreement": {"margin": 0.2, "all methods": {"on_each_member's_sign": {"agree": 16, "disagree": 0}, "on_each_pair's_order": {"agree": 112, "disagree": 7, "too_close_to_tell": 1}}, "PBEsol against r2SCAN": {"on_each_member's_sign": {"agree": 16, "disagree": 0}, "on_each_pair's_order": {"agree": 114, "disagree": 4, "too_close_to_tell": 2}, "mean_difference": 1.22, "mean_absolute_difference_as_percent_of_the_mean_size": 5.0, "mean_absolute_difference_in_changes_between_members_as_percent_of_their_mean_size": 9.1}, "RPBE against r2SCAN": {"on_each_member's_sign": {"agree": 16, "disagree": 0}, "on_each_pair's_order": {"agree": 112, "disagree": 7, "too_close_to_tell": 1}, "mean_difference": -5.41, "mean_absolute_difference_as_percent_of_the_mean_size": 14.5, "mean_absolute_difference_in_changes_between_members_as_percent_of_their_mean_size": 12.3}, "HSE06 against r2SCAN": {"on_each_member's_sign": {"agree": 5, "disagree": 0}, "on_each_pair's_order": {"agree": 10, "disagree": 0}, "mean_difference": -1.06, "mean_absolute_difference_as_percent_of_the_mean_size": 4.7, "mean_absolute_difference_in_changes_between_members_as_percent_of_their_mean_size": 4.2}}}, {"quantity": "the strain at the peak, in per cent", "methods_and_checks": [{"for": ["rock-salt LiF", "rock-salt NaCl", "rock-salt MgO", "rock-salt CaO", "rock-salt ScN"], "about": "The ideal strength is the first peak of the true stress against the engineering strain, along a path that keeps the cell's periodicity and the symmetry that the load leaves. It is an upper bound for a crystal with no defects, and real ones usually fail far below it. Each functional followed its own path in VASP 6.6.1 (a patched build), but any value of HSE06's is an estimate from a single point. On the cases calculated so far, the main method missed its check against published measurements, most of them taken from abstracts or at second hand: a crystal's lowest limit in shear differed from the stress at an indenter's first pop-in by 38% (1.9 GPa) at the median of 22 crystals, and was the higher in 12, and the order was right in 83% of the pairs whose measurements differ by over 30%."}, {"for": ["rock-salt TiN", "rock-salt VC", "rock-salt VN", "rock-salt ZrC", "rock-salt ZrN", "rock-salt NbC", "rock-salt NbN", "rock-salt HfC", "rock-salt HfN", "rock-salt TaC", "rock-salt TaN"], "about": "The ideal strength is the first peak of the true stress against the engineering strain, along a path that keeps the cell's periodicity and the symmetry that the load leaves. It is an upper bound for a crystal with no defects, and real ones usually fail far below it. Each functional followed its own path in VASP 6.6.1 (a patched build). On the cases calculated so far, the main method missed its check against published measurements, most of them taken from abstracts or at second hand: a crystal's lowest limit in shear differed from the stress at an indenter's first pop-in by 38% (1.9 GPa) at the median of 22 crystals, and was the higher in 12, and the order was right in 83% of the pairs whose measurements differ by over 30%."}], "members": [{"member": "rock-salt LiF", "note": "In r²SCAN the path becomes unstable at about 17.9% strain and 8.9 GPa, which is 71% of its highest stress, by a soft phonon at Γ. Beyond that the crystal would leave this path. It may fail there, or turn into a less symmetric form that carries more, which wasn't followed.", "r2SCAN": 42.0, "PBEsol": 42.0, "RPBE": 35.0}, {"member": "rock-salt NaCl", "note": "In r²SCAN the path becomes unstable at about 25.4% strain and 4.35 GPa, which is 83% of its highest stress, by a soft phonon at Γ. Beyond that the crystal would leave this path. It may fail there, or turn into a less symmetric form that carries more, which wasn't followed.", "r2SCAN": 42.0, "PBEsol": 42.0, "RPBE": 36.8}, {"member": "rock-salt MgO", "note": "In r²SCAN the path becomes unstable at about 20.5% strain and 23.1 GPa, which is 77% of its highest stress, by a soft phonon at Γ. Beyond that the crystal would leave this path. It may fail there, or turn into a less symmetric form that carries more, which wasn't followed.", "r2SCAN": 38.5, "PBEsol": 42.0, "RPBE": 38.5}, {"member": "rock-salt CaO", "note": "In r²SCAN the path becomes unstable at about 19.2% strain and 15.2 GPa, which is 68% of its highest stress, by a soft phonon at Γ. Beyond that the crystal would leave this path. It may fail there, or turn into a less symmetric form that carries more, which wasn't followed.", "r2SCAN": 42.0, "PBEsol": 42.0, "RPBE": 42.0}, {"member": "rock-salt ScN", "note": "In r²SCAN the path becomes unstable at about 9.2% strain and 15.0 GPa, which is 35% of its highest stress, by a soft phonon at q = (1, 0, 0). Beyond that the crystal would leave this path. It may fail there, or turn into a less symmetric form that carries more, which wasn't followed.", "r2SCAN": 42.0, "PBEsol": 42.0, "RPBE": 42.0}, {"member": "rock-salt TiN", "note": "In r²SCAN the path becomes unstable at about 16.3% strain and 32.3 GPa, which is 64% of its highest stress, by a soft phonon at q = (0.5, -0.5, 0). Beyond that the crystal would leave this path. It may fail there, or turn into a less symmetric form that carries more, which wasn't followed.", "r2SCAN": 45.5, "PBEsol": 45.5, "RPBE": 42.0}, {"member": "rock-salt VC", "note": "In r²SCAN the path becomes unstable at about 14.2% strain and 32.5 GPa, which is 50% of its highest stress, by a soft phonon at q = (0.5, -0.5, 0). Beyond that the crystal would leave this path. It may fail there, or turn into a less symmetric form that carries more, which wasn't followed.", "r2SCAN": 49.0, "PBEsol": 49.0, "RPBE": 49.0}, {"member": "rock-salt VN", "note": "In r²SCAN this structure is unstable, or nearly so, even with no load: its lowest phonon is 8.68i THz at q = (1, 0, 0), and its stiffness's least eigenvalue 149 GPa. So the values are those of a crystal that may distort only as far as its cell and symmetry allow. The peak is far out, so a distortion that the path forbids may well set in much earlier.", "r2SCAN": 49.0, "PBEsol": 49.0, "RPBE": 49.0}, {"member": "rock-salt ZrC", "note": "In r²SCAN the path becomes unstable at about 16.5% strain and 28.5 GPa, which is 57% of its highest stress, by a soft phonon at q = (1, 0, 0). Beyond that the crystal would leave this path. It may fail there, or turn into a less symmetric form that carries more, which wasn't followed.", "r2SCAN": 45.5, "PBEsol": 42.0, "RPBE": 42.0}, {"member": "rock-salt ZrN", "note": "In r²SCAN the path becomes unstable at about 26.3% strain and 36.2 GPa, which is 88% of its highest stress, by a soft phonon at q = (0.5, -0.5, 0). Beyond that the crystal would leave this path. It may fail there, or turn into a less symmetric form that carries more, which wasn't followed.", "r2SCAN": 45.5, "PBEsol": 45.5, "RPBE": 42.0}, {"member": "rock-salt NbC", "note": "In r²SCAN the path becomes unstable at about 13.9% strain and 30.2 GPa, which is 55% of its highest stress, by a soft phonon at q = (0.5, -0.5, 0). Beyond that the crystal would leave this path. It may fail there, or turn into a less symmetric form that carries more, which wasn't followed.", "r2SCAN": 52.5, "PBEsol": 49.0, "RPBE": 49.0}, {"member": "rock-salt NbN", "note": "In r²SCAN this structure is unstable, or nearly so, even with no load: its lowest phonon is 10.63i THz at q = (1, 0, 0), and its stiffness's least eigenvalue 65 GPa. So the values are those of a crystal that may distort only as far as its cell and symmetry allow.", "r2SCAN": 9.4, "PBEsol": 10.5, "RPBE": 10.5}, {"member": "rock-salt HfC", "note": "In r²SCAN the path becomes unstable at about 17.5% strain and 34.7 GPa, which is 61% of its highest stress, by a soft phonon at q = (1, 0, 0). Beyond that the crystal would leave this path. It may fail there, or turn into a less symmetric form that carries more, which wasn't followed.", "r2SCAN": 42.0, "PBEsol": 42.0, "RPBE": 42.0}, {"member": "rock-salt HfN", "note": "In r²SCAN the path becomes unstable at about 24.6% strain and 37.3 GPa, which is 87% of its highest stress, by a soft phonon at q = (0.5, -0.5, 0). Beyond that the crystal would leave this path. It may fail there, or turn into a less symmetric form that carries more, which wasn't followed.", "r2SCAN": 45.5, "PBEsol": 42.0, "RPBE": 38.5}, {"member": "rock-salt TaC", "note": "In r²SCAN the path becomes unstable at about 10.6% strain and 26.0 GPa, which is 44% of its highest stress, by a soft phonon at q = (0.5, -0.5, 0). Beyond that the crystal would leave this path. It may fail there, or turn into a less symmetric form that carries more, which wasn't followed.", "r2SCAN": 49.0, "PBEsol": 49.0, "RPBE": 45.5}, {"member": "rock-salt TaN", "note": "In r²SCAN this structure is unstable, or nearly so, even with no load: its lowest phonon is 9.84i THz at q = (1, 0, 0), and its stiffness's least eigenvalue 45 GPa. So the values are those of a crystal that may distort only as far as its cell and symmetry allow.", "r2SCAN": 8.8, "PBEsol": 9.6, "RPBE": 9.6}], "agreement": {"margin": 2.0, "all methods": {"on_each_member's_sign": {"agree": 16, "disagree": 0}, "on_each_pair's_order": {"agree": 74, "disagree": 4, "too_close_to_tell": 42}}, "PBEsol against r2SCAN": {"on_each_member's_sign": {"agree": 16, "disagree": 0}, "on_each_pair's_order": {"agree": 80, "disagree": 0, "too_close_to_tell": 40}, "mean_difference": -0.319, "mean_absolute_difference_as_percent_of_the_mean_size": 2.5, "mean_absolute_difference_in_changes_between_members_as_percent_of_their_mean_size": 15.1}, "RPBE against r2SCAN": {"on_each_member's_sign": {"agree": 16, "disagree": 0}, "on_each_pair's_order": {"agree": 82, "disagree": 4, "too_close_to_tell": 34}, "mean_difference": -2.18, "mean_absolute_difference_as_percent_of_the_mean_size": 6.0, "mean_absolute_difference_in_changes_between_members_as_percent_of_their_mean_size": 26.2}}}]}